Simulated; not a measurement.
{"material": "R-3c TeO₃(01-12) on Pca2₁ ZrO₂(100)", "family": "junctions of semiconductors and insulators", "design": {"substrate": "ZrO2 Pca2_1", "film": "TeO3", "fit": 1}, "method": "One abrupt interface between two stoichiometric slabs in vacuum, at 0 K, with the film strained to the substrate. Indices are on the axes of each space group's standard setting. Each crystal was relaxed beforehand in r²SCAN+rVV10 in VASP. The learned potential PET-MAD ranked its faces and endings, and with D3 chose the arrangement, and but for magnetic metals and some other magnets set the film's thinning and inner displacements and each slab's far face, which DFT holds as they are. r²SCAN+rVV10 in our DFT code (PAW, 480 eV, dipole correction) relaxed up to 6 Å on each side of the interface, and the same atoms of each slab alone, for up to three pairs of endings. The values are those of the pair with the highest work of separation less the cost of its two cuts, which is the potential's less what the bare slabs gain in DFT. Band edges are those of the unstrained bulk crystals in HSE06, plus any spin–orbit shift from r²SCAN in VASP, lined up by the atoms' potentials in each slab's middle, and followed to the interface along any field there.", "check_against_measurements": {"summary": "The valence offsets were compared with published measurements on 103 pairs, whatever face was measured, and the conduction offsets on 40, many of them derived from measured gaps. They were 0.91 and 0.93 eV off (root mean square). Half of the valence offsets were within 0.38 eV, but 19 missed by over 1 eV, and the worst by 3.9 eV. Sorted afterwards, those with a face that is said to be made neutral by a partly filled plane, or with a warning of a field, did no better than predicting no change, and those with a gap of over 6 eV were about 1.2 eV off. The work and the dipole are unchecked. About a fifth of the library was added after this comparison: most of its magnets, ordered alloys and semimetals, every crystal of over 24 atoms, and those with Pr, Nd or a noble gas.", "properties": {"valence offset": {"bar": "missed, with a mean error in a change of 0.92 eV, against a bar of 0.35 and 1.76 for predicting no change", "least_change_taken_as_resolved": "0.95 eV"}, "conduction offset": {"bar": "missed, with a mean error in a change of 0.70 eV, against a bar of 0.35 and 1.42 for predicting no change", "least_change_taken_as_resolved": "0.95 eV"}}}, "known_limit": "Our DFT code often warns that a k-mesh, which is shifted off Γ, lacks the crystal's symmetry. For 107 bulk crystals with that warning, the HSE06 gaps were within 0.1 eV of VASP's. Its effect on the slabs is untested.", "warnings": ["Nothing tests how far the two crystals would react in time, or whether this interface could be grown. Other faces, endings or oxygen contents can give very different values."], "caution": "Some of these results are doubtful; see the notes after them.", "substrate": {"formula": "ZrO2", "space_group": "Pca2_1", "lattice_lengths_A": [5.272, 5.064, 5.085], "face": "(100)", "cells_in_the_ending": 1, "outer_planes_before_relaxing": "O, O at 0.5 Å, Zr at 1.1 Å, Zr at 1.4 Å (the cut goes through a plane of O₂, and leaves it partly filled, with O)", "on_the_relaxed_bare_face": "each element's outermost atom lies at a depth of 0.0 Å for O and 0.9 Å for Zr", "hse06_gap_eV": 5.5, "r2scan_rvv10_gap_without_spin_orbit_coupling_eV": 4.39, "spin_orbit_coupling_included": true, "bare_ionisation_energy_eV": 8.54, "bare_electron_affinity_eV": 3.04}, "film": {"formula": "TeO3", "space_group": "R-3c", "lattice_lengths_A": [4.883, 4.883, 13.041], "face": "(01-12)", "cells_in_the_ending": 1, "outer_planes_before_relaxing": "O, O₂ at 1.3 Å, Te₂ at 1.8 Å, O₂ at 2.3 Å (the cut goes through a plane of O₂, and leaves it partly filled, with O)", "on_the_relaxed_bare_face": "each element's outermost atom lies at a depth of 0.0 Å for O and 1.7 Å for Te", "note": "The lattice lengths are the unstrained crystal's, and the bare levels the strained film's.", "hse06_gap_eV": 3.15, "r2scan_rvv10_gap_without_spin_orbit_coupling_eV": 2.13, "spin_orbit_coupling_included": true, "bare_ionisation_energy_eV": 11.12, "bare_electron_affinity_eV": 7.97}, "fit": "1 cell of TeO₃(01-12) on 1 of ZrO₂(100), with [2-1-10] along [010], in 25.8 Å² and 90 atoms; the film is strained by +3.7% and −1.8% in the plane and +0.6% along its normal", "values": {"valence_offset_eV": -1.44, "conduction_offset_eV": -3.8, "work_of_separation_J_per_m2": 2.86, "shortest_distance_across_A": 1.87, "interface_dipole_eV": 1.14, "alignment": "staggered (type II), with the lower conduction edge in TeO₃ and the higher valence edge in ZrO₂"}, "standard_errors": {}, "definitions": {"valence_offset_eV": "The film's valence edge less the substrate's.", "conduction_offset_eV": "The film's conduction edge less the substrate's.", "work_of_separation_J_per_m2": "The energy to part the interface into two relaxed slabs, with the film still strained.", "shortest_distance_across_A": "The shortest distance between an atom of the substrate and one of the film.", "interface_dipole_eV": "How far joining raises the film's levels against the substrate's, from where a common vacuum level puts them."}, "search": ["the learned potential PET-MAD, with D3's dispersion, relaxed 32 placings, and has a work of separation of 2.86 J/m² for this one", "ZrO₂ ends, before relaxing and in one cell of its face, in O, O at 0.5 Å, Zr at 1.1 Å, Zr at 1.4 Å (the cut goes through a plane of O₂, and leaves it partly filled, with O)", "TeO₃ ends, before relaxing and in one cell of its face, in O, O₂ at 1.3 Å, Te₂ at 1.8 Å, O₂ at 2.3 Å (the cut goes through a plane of O₂, and leaves it partly filled, with O)"], "other_endings": [], "bonding": "shortest distance across 1.87 Å (Te–O, the film's atom first); contacts within 1.17 times their covalent radii and 0.7 Å of both atoms' shortest: Te–O 3.9 per nm² at 1.87 Å, O–Zr 11.6 per nm² at 2.14–2.54 Å", "structure": {"cell_A": [[5.064, 0.0, 0.0], [0.0, 5.085, 0.0], [0.0, 0.0, 53.76]], "symbols": "O O Zr Zr O O O O Zr Zr O O O O Zr Zr O O O O Zr Zr O O O O Zr Zr O O O O Zr Zr O O O O Zr Zr O O O O O Te Te O O O O O O Te Te O O O O O O Te Te O O O O O O Te Te O O O O O O Te Te O O O O O O Te Te O O O", "substrate_atoms": 42, "positions_from_the_learned_potential_A": [[0.03, 3.84, 7.12], [2.51, 1.14, 7.3], [1.22, 2.55, 8.07], [3.83, 5.04, 8.22], [2.74, 3.48, 8.92], [0.1, 1.27, 9.18], [0.11, 3.8, 9.71], [2.77, 0.86, 10.04], [3.85, 2.54, 10.66], [1.19, 5.06, 10.95], [2.21, 3.31, 11.55], [4.89, 1.26, 11.96], [4.88, 3.8, 12.29], [2.17, 0.71, 12.76], [1.18, 2.55, 13.29], [3.88, 0.01, 13.62], [2.89, 3.25, 14.15], [0.19, 1.27, 14.68], [0.19, 3.81, 14.86], [2.89, 0.71, 15.39], [3.88, 2.55, 15.93], [1.18, 0.01, 16.25], [2.17, 3.25, 16.79], [4.87, 1.27, 17.32], [4.87, 3.81, 17.5], [2.17, 0.71, 18.03], [1.18, 2.55, 18.56], [3.88, 0.01, 18.89], [2.89, 3.25, 19.42], [0.18, 1.28, 19.92], [0.15, 3.83, 20.06], [2.98, 0.63, 20.81], [3.84, 2.55, 21.29], [1.18, 5.01, 21.43], [1.95, 3.09, 21.73], [0.16, 1.36, 22.58], [4.72, 3.95, 22.63], [3.07, 2.04, 23.65], [1.26, 2.83, 23.76], [3.94, 0.28, 23.97], [2.08, 4.7, 23.57], [0.6, 1.28, 25.17], [0.82, 2.89, 46.64], [3.16, 3.76, 45.33], [2.49, 1.19, 45.42], [1.43, 2.8, 44.96], [3.95, 0.25, 44.62], [4.89, 1.84, 44.27], [0.57, 4.47, 44.34], [3.18, 0.1, 42.93], [2.08, 2.65, 43.09], [0.48, 0.89, 41.71], [4.85, 3.45, 41.72], [3.94, 5.05, 41.17], [1.41, 2.52, 41.24], [2.31, 4.14, 40.73], [3.03, 1.59, 40.72], [0.76, 2.36, 39.4], [4.59, 4.9, 39.4], [3.03, 3.13, 38.08], [2.32, 0.59, 38.08], [1.41, 2.22, 37.62], [3.94, 4.76, 37.62], [4.85, 1.31, 37.16], [0.5, 3.85, 37.15], [3.29, 4.62, 35.83], [2.06, 2.07, 35.83], [0.5, 0.3, 34.51], [4.85, 2.84, 34.51], [3.94, 4.48, 34.05], [1.41, 1.93, 34.05], [2.31, 3.57, 33.59], [3.03, 1.02, 33.58], [0.76, 1.79, 32.26], [4.59, 4.33, 32.26], [3.03, 2.56, 30.94], [2.32, 0.02, 30.94], [1.41, 1.64, 30.47], [3.94, 4.18, 30.48], [4.85, 0.72, 29.97], [0.5, 3.26, 29.97], [3.2, 4.07, 28.66], [2.13, 1.52, 28.64], [0.52, 4.77, 27.5], [4.81, 2.22, 27.52], [3.97, 3.82, 26.94], [1.35, 1.3, 26.91], [2.32, 2.89, 26.3], [3.01, 0.33, 26.26], [4.69, 3.79, 25.19]], "relaxed_positions_A": [[0.03, 3.84, 7.12], [2.51, 1.14, 7.3], [1.22, 2.55, 8.07], [3.83, 5.04, 8.22], [2.74, 3.48, 8.92], [0.1, 1.27, 9.18], [0.11, 3.8, 9.71], [2.77, 0.86, 10.04], [3.85, 2.54, 10.66], [1.19, 5.06, 10.95], [2.21, 3.31, 11.55], [4.89, 1.26, 11.96], [4.88, 3.8, 12.29], [2.17, 0.71, 12.76], [1.18, 2.55, 13.29], [3.88, 0.01, 13.62], [2.89, 3.25, 14.15], [0.19, 1.27, 14.68], [0.19, 3.81, 14.86], [2.89, 0.71, 15.39], [3.88, 2.55, 15.93], [1.18, 0.01, 16.25], [2.17, 3.25, 16.79], [4.87, 1.27, 17.32], [4.87, 3.81, 17.5], [2.17, 0.71, 18.03], [1.18, 2.55, 18.56], [3.88, 0.01, 18.89], [2.89, 3.25, 19.42], [0.17, 1.28, 19.94], [0.16, 3.83, 20.07], [2.97, 0.62, 20.84], [3.85, 2.56, 21.25], [1.18, 5.01, 21.44], [1.96, 3.07, 21.76], [0.13, 1.36, 22.61], [4.69, 3.95, 22.63], [3.05, 2.04, 23.82], [1.25, 2.82, 23.77], [3.91, 0.28, 23.99], [2.05, 4.7, 23.6], [0.6, 1.3, 25.23], [0.81, 2.89, 46.68], [3.15, 3.76, 45.37], [2.48, 1.19, 45.46], [1.42, 2.8, 45.0], [3.93, 0.25, 44.65], [4.88, 1.84, 44.3], [0.55, 4.47, 44.37], [3.16, 0.1, 42.96], [2.07, 2.65, 43.12], [0.47, 0.89, 41.75], [4.83, 3.45, 41.76], [3.93, 5.05, 41.2], [1.4, 2.52, 41.28], [2.3, 4.14, 40.76], [3.02, 1.59, 40.76], [0.74, 2.36, 39.44], [4.58, 4.9, 39.44], [3.02, 3.13, 38.12], [2.3, 0.59, 38.12], [1.4, 2.22, 37.66], [3.93, 4.76, 37.66], [4.83, 1.31, 37.19], [0.49, 3.85, 37.19], [3.27, 4.62, 35.87], [2.05, 2.07, 35.87], [0.48, 0.3, 34.55], [4.84, 2.84, 34.55], [3.93, 4.48, 34.09], [1.39, 1.93, 34.09], [2.3, 3.57, 33.62], [3.02, 1.02, 33.62], [0.74, 1.79, 32.3], [4.58, 4.33, 32.3], [3.02, 2.56, 30.98], [2.3, 0.02, 30.98], [1.4, 1.63, 30.5], [3.92, 4.18, 30.51], [4.84, 0.7, 30.05], [0.47, 3.24, 30.04], [3.22, 4.07, 28.72], [2.08, 1.51, 28.71], [0.48, 4.81, 27.55], [4.81, 2.25, 27.57], [3.96, 3.83, 26.98], [1.33, 1.31, 26.95], [2.31, 2.91, 26.41], [2.98, 0.34, 26.34], [4.66, 3.81, 25.25]], "largest_force_eV_per_A": 0.015}, "notes_on_the_results": {"warnings": ["ZrO₂'s bare levels, and so the dipole, are those of its partly filled plane, and may be far from a real surface's. So may the line-up, where the crystals hardly bond.", "Alone, the slab of TeO₃ has states deep in its gap, as a face that isn't fully reconstructed does. Its bare levels, the dipole and the work may therefore be far from a real surface's, and so may the line-up where the crystals hardly bond.", "The joined cell has rearranged, moving an atom of O in ZrO₂ by 2.0 Å, and another search could end elsewhere."]}, "run_times": ["structure search with the learned potential PET-MAD and D3 (90 atoms): 365 s on 16 vCPUs (AMD EPYC).", "r²SCAN+rVV10 potentials and edges of a bulk crystal in our DFT code, 2 runs (8 to 12 atoms): 7 to 8 s each on 16 vCPUs (Intel Xeon).", "HSE06 band edges of a bulk crystal in our DFT code, 2 runs (8 to 12 atoms): 8 to 11 s each on 16 vCPUs (AMD EPYC).", "r²SCAN+rVV10 relaxation of a slab in our DFT code, 3 runs (42 to 90 atoms): 34 to 383 s each on 16 vCPUs (AMD EPYC).", "r²SCAN+rVV10 single point of a slab in our DFT code, 3 runs (42 to 90 atoms): 11 to 72 s each on 16 vCPUs (AMD EPYC)."]}